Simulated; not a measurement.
{"reaction": "TiCl2F2 + HF → TiClF3 + HCl", "what": "Protolysis in the gas: the F of HF takes the place of Cl on Ti, and that leaves with its H.", "about": "One reaction of two uncharged molecules in the gas. The first is a precursor for atomic layer or chemical vapour deposition, a fragment of one or the product of its earlier exchanges, and the other a co-reactant, etchant, by-product or radical that it may meet. Such reactions run where doses overlap, and are only analogues of those on a surface. The reaction was listed by rule, so the same pair may react faster in another way, and its molecules may never have been made. Each is taken as a monomer, though some, such as BH3 and many of Al's, dimerise. Formulas show which atoms are joined, and no multiple bonds.", "method": {"program": "PySCF 2.15.1, in Gaussian basis sets with density fitting. Elements beyond Kr have scalar-relativistic core potentials, and lighter ones no relativity.", "search": "The learned potential OrbMol-v2 searched each molecule's shapes, conformers and spins. It sought the path from random guesses with the bonds half made, and by drawing the free molecules together, and followed each saddle down on both sides. Isomers of one complex are taken to interconvert freely.", "structures": "The lowest few forms of each molecule and the lowest path's saddles were relaxed in ωB97X-D3(BJ), in def2-TZVP with def2-SVP on C and H. So were that path's intermediates, and the reactants' complex and the deepest one where the potential binds them by over 34 kJ/mol, in one whole spin. That functional also gave the harmonic vibrations (by finite differences), the dipoles, the Mayer bond orders and the Hirshfeld charges, whose free atoms are spherical, spin-restricted Hartree–Fock ones.", "energies": "Single points on those structures in def2-TZVPD, with no counterpoise correction. ωB97M-V is the main method, and each molecule has the spin that is lowest in it. Open shells are unrestricted, and so is a singlet saddle, pair's complex or molecule with a partly filled d shell, where ωB97X-D3(BJ) finds that lower. Those states were tested for stability only in that functional, from which the others start. The d⁰ molecules of Cr, Ru and Os were tested too, unless a doubt says otherwise, but are taken as open shells only where all four functionals prefer that by 8 kJ/mol or more, since exact exchange favours it. Other singlet molecules are restricted and untested. r²SCAN has no exact exchange, and usually puts barriers too low. Spin–orbit coupling is left out, but for the levels of free O, OH and halogen atoms, which are from separate first-order PBE0 runs in our DFT code.", "CCSD(T)": "On restricted Hartree–Fock orbitals with a frozen core, in def2-TZVPP, plus MP2's change on going to def2-QZVPP. It isn't extrapolated to a complete basis. Transition metals' outer s and p shells, and the d shells of Ga to Br and In to I, are correlated in these valence bases with no counterpoise correction, which overbinds their saddles and complexes (by up to 26 kJ/mol, or 39%, in a few tests in MP2).", "thermal_terms": "Ideal gases at 1 bar, of rigid rotors with unscaled harmonic vibrations, each in one conformer. The entropy of modes under about 100 cm⁻¹ is damped by Grimme's formula. All the methods share these terms.", "rates": "Transition-state theory from the free reactants over each saddle, with Eckart's tunnelling. That is in series with their meeting, as hard spheres 5 Å across, and with the products' parting, by detailed balance with such a meeting (or for a single product, with its falling apart at kT/h). They're forward rates, in the limit of high pressure, with any complex in a steady state. An error of 10 kJ/mol changes one eightfold at 300 °C. The shared entropies' error can be tenfold too, and isn't in the spread."}, "known_errors": ["Against measurements on small molecules, ωB97M-V missed three of our five marks. Its reaction enthalpies are off by 7 kJ/mol on average (8%) in 27 cases with no transition metal, which passed, and by 20 (24%) in 14 with one, which missed. Its 16 rates of abstraction are off threefold on average, which passed. Its 12 other rates are off twentyfold, and their changes between like cases by 106%, which missed. The worst are its only two of transition metals: Ti(NMe2)4 with NH3 is ten million times too slow, for no known reason, and Fe(CO)4 with H2, which changes spin, 20,000 times too fast. Its 20 activation energies are off by 7 kJ/mol (42%), which missed. In that order CCSD(T), which lacks that Ti case, is off by 6%, 16%, elevenfold, eightfold and 21%. Four more cases have no calculated rate. Nearly all the rates are of silanes and germanes, and none is of Mo, W, Ru, Rh or Ir, nor of an exchange between centres, a silylation, an addition to an oxo or a transfer of O.", "In 47 random cases with a rate, most of them small, a separate search from other random starts gave one over ten times higher in 1 (2%), by 300,000 times, and over ten times lower in 2.", "DFT refines only the potential's lowest saddle for a stage, unless that fails. "], "molecules": {"TiCl2F2": {"spin": "singlet", "reacting_bonds": ["Ti–Cl 2.17 Å, order 1.15"], "dipole_D": 0.16, "symmetry_number": 2}, "HF": {"spin": "singlet", "reacting_bonds": ["H–F 0.93 Å, order 0.97"], "dipole_D": 1.9, "symmetry_number": 1}, "TiClF3": {"spin": "singlet", "reacting_bonds": ["Ti–F 1.74 Å, order 1.00"], "dipole_D": 0.09, "symmetry_number": 3}, "HCl": {"spin": "singlet", "reacting_bonds": ["H–Cl 1.28 Å, order 0.99"], "dipole_D": 1.26, "symmetry_number": 1}}, "reaction_enthalpy_at_298_K_kJ_mol": {"ωB97M-V": -30.7, "PW6B95-D3(BJ)": -24.5, "PBE0-D3(BJ)": -23.5, "r²SCAN-D4": -28.8, "CCSD(T)": -21.0, "range": "9.7 kJ/mol, 38% of their mean size", "signs": "agree"}, "of_which_zero_point_kJ_mol": -4.1, "reaction_entropy_at_298_K_J_mol_K": -1.6, "ωB97M-V_reaction_free_energy_at_1_bar_kJ_mol": {"100 °C": -30.1, "200 °C": -30.0, "300 °C": -29.9, "400 °C": -29.8}, "paths": [{"whole_spin": "singlet", "tries": 192, "path": "The lowest found. A lower one may exist.", "stages": [{"saddle_between": "the reactants' complex and the products' complex, by descents in DFT", "imaginary_mode_cm-1": "547i", "enthalpy_over_the_free_reactants_at_298_K_kJ_mol": {"ωB97M-V": 22.1, "PW6B95-D3(BJ)": 26.4, "PBE0-D3(BJ)": 20.2, "r²SCAN-D4": 6.3, "CCSD(T)": 28.6, "range": "22.3 kJ/mol, 108% of their mean size", "signs": "agree"}, "of_which_zero_point_kJ_mol": -3.2, "entropy_at_298_K_J_mol_K": -138.6, "parting": ["Ti–Cl 2.51 Å, order 0.60", "H–F 1.18 Å, order 0.41"], "forming": ["Ti–F 1.98 Å, order 0.51", "H–Cl 1.52 Å, order 0.52"], "charge_on_the_first_reactants_atoms_e": 0.02, "structure_Å": "Ti 0.00 0.00 0.00; Cl 0.37 1.03 -1.86; Cl -2.34 0.84 0.35; F 1.23 -1.23 0.05; F 0.52 0.97 1.33; F -1.32 -1.47 -0.13; H -2.14 -0.64 0.06"}]}], "rates": {"°C": [100, 200, 300, 400], "log10_rate_constant_cm3_per_molecule_and_s": {"ωB97M-V": [-16.7, -15.9, -15.4, -15.0], "PW6B95-D3(BJ)": [-17.3, -16.4, -15.8, -15.4], "PBE0-D3(BJ)": [-16.4, -15.7, -15.2, -14.9], "r²SCAN-D4": [-14.5, -14.2, -14.0, -13.8], "CCSD(T)": [-17.6, -16.6, -16.0, -15.5], "range": [3.1, 2.4, 2.0, 1.7]}, "ωB97M-V_log10_chance_per_collision": [-7.4, -6.7, -6.2, -5.9], "ωB97M-V_limited_at_300_°C_by": "a saddle", "ωB97M-V_tunnelling_factor_at_the_highest_saddle": [1.2, 1.1, 1.1, 1.1]}, "run_times": ["search over shapes, conformers and spins, with the learned potential OrbMol-v2, 4 runs (2 to 5 atoms): 10 to 18 s each on 4 vCPUs (AMD EPYC, Intel Xeon).", "ωB97X-D3(BJ) relaxations and vibrations, and single points in four functionals, in PySCF, 2 runs (5 atoms): 138 s each on 8 vCPUs (AMD EPYC).", "ωB97X-D3(BJ) relaxations and vibrations, and single points in four functionals, in PySCF, 2 runs (2 atoms): 8 to 10 s each on 4 vCPUs (AMD EPYC).", "search for a reaction's path, with the learned potential OrbMol-v2, 2 runs (7 atoms): 146 to 188 s each on 16 vCPUs (AMD EPYC).", "ωB97X-D3(BJ) saddle search and vibrations, and single points in four functionals, in PySCF (7 atoms): 641 s on 8 vCPUs (AMD EPYC).", "CCSD(T) in a triple-zeta basis, and MP2 in that and a quadruple-zeta one, in PySCF, 3 runs (5 to 7 atoms): 261 to 850 s each on 8 vCPUs (AMD EPYC).", "CCSD(T) in a triple-zeta basis, and MP2 in that and a quadruple-zeta one, in PySCF, 2 runs (2 atoms): 4 s each on 4 vCPUs (AMD EPYC)."]}